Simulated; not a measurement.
{"formula": "Ba2(Se2O5)(SeO3)", "space_group": "P-1", "property": "dielectric response", "method": {"name": "r²SCAN perturbation theory, at 0 K", "program": "dft", "known_error": "In our tests against measurements, in r²SCAN, electronic permittivities of main-group and closed-shell compounds were typically 4% too high (65 crystals)."}, "notes": ["The indices and the reflectance, at normal incidence, hold well below the gap and above the vibrations, and the polarisability is by Clausius and Mossotti's relation. A single permittivity is a mean over directions, and the single index and the reflectance follow from the mean electronic permittivity. The principal indices are listed lowest first, and the birefringence is their spread.", "Tensors have x along a and y in the plane of a and b, and a Born tensor is that of the atom at its site's listed position, with a row for each direction of the field. An element's sites are numbered in the structure's order.", "The listed frequencies are harmonic, at Γ and transverse, with each degenerate set given once, and a negative one is imaginary. Stability away from Γ wasn't calculated.", "The remaining notes are on the crystal's structure and ground state.", "The gap in r²SCAN is typically 20 to 30% too narrow, by our tests."], "caution": "The crystal's structure or ground state is in some doubt; see the notes after the results.", "structure": {"cell": {"a": 5.929, "b": 9.004, "c": 9.811, "alpha": 94.48, "beta": 95.78, "gamma": 105.14}, "sites": [["Ba", "2i", 0.1732, 0.3079, 0.0262], ["Ba", "2i", 0.2625, 0.543, 0.6465], ["Se", "2i", 0.1415, 0.1563, 0.3981], ["Se", "2i", 0.3395, 0.945, 0.836], ["Se", "2i", 0.3536, 0.6794, 0.2446], ["O", "2i", -0.1061, 0.0204, 0.2919], ["O", "2i", 0.0192, 0.2875, 0.4653], ["O", "2i", 0.0724, 0.5791, 0.1798], ["O", "2i", 0.2368, 0.7575, 0.855], ["O", "2i", 0.2681, 0.0347, 0.9728], ["O", "2i", 0.3027, 0.2431, 0.2818], ["O", "2i", 0.4001, 0.6173, 0.4001], ["O", "2i", 0.509, 0.5823, 0.1491]], "relaxed_in": "r²SCAN", "starting_structure": "a guess, made by putting other elements into another crystal's structure, and relaxing or resizing it with learned potentials"}, "values": {"static_permittivity": null, "electronic_permittivity": 2.95, "ionic_permittivity": null, "refractive_index": 1.72, "principal_refractive_indices": [1.657, 1.69, 1.802], "birefringence": 0.144, "reflectance_below_the_gap": 0.07, "electronic_polarisability_Å3_per_formula_unit": 23.5, "static_permittivity_tensor": null, "electronic_permittivity_tensor": [[2.95, 0.08, 0.15], [0.08, 2.81, 0.14], [0.15, 0.14, 3.09]], "born_charges_e": [{"site": "Ba1", "mean": 2.7, "tensor": [[2.54, -0.02, -0.21], [-0.04, 2.73, -0.22], [-0.23, 0.01, 2.82]]}, {"site": "Ba2", "mean": 2.75, "tensor": [[2.96, -0.07, -0.07], [-0.14, 2.64, 0.19], [-0.13, 0.23, 2.65]]}, {"site": "Se1", "mean": 2.53, "tensor": [[2.54, 1.08, -0.48], [0.37, 2.48, 0.46], [-0.35, 1.12, 2.59]]}, {"site": "Se2", "mean": 2.7, "tensor": [[2.29, -0.48, 1.17], [0.1, 2.52, 0.81], [0.83, 0.14, 3.29]]}, {"site": "Se3", "mean": 2.36, "tensor": [[2.76, 0.06, 0.26], [-0.03, 1.42, 0.06], [0.19, 0, 2.91]]}, {"site": "O1", "mean": -1.85, "tensor": [[-2.06, -0.41, -1.32], [-0.77, -1.21, -0.68], [-1.74, -0.35, -2.27]]}, {"site": "O2", "mean": -1.49, "tensor": [[-1.39, 0.5, 0.06], [0.66, -1.71, -0.38], [0.71, -1.05, -1.38]]}, {"site": "O3", "mean": -1.71, "tensor": [[-2.32, -0.75, -0.54], [-0.2, -1.34, 0.01], [-0.48, -0.22, -1.46]]}, {"site": "O4", "mean": -1.5, "tensor": [[-1.15, 0.31, 0.13], [-0.39, -2.25, 0], [0.2, -0.1, -1.1]]}, {"site": "O5", "mean": -1.57, "tensor": [[-1.21, 0.16, -0.3], [0.56, -1.45, -0.98], [0.49, -0.59, -2.06]]}, {"site": "O6", "mean": -1.53, "tensor": [[-1.69, -0.92, 0.92], [-0.32, -1.3, 0.44], [0.15, 0.34, -1.61]]}, {"site": "O7", "mean": -1.67, "tensor": [[-1.26, 0.13, -0.19], [0.15, -1.12, 0.26], [-0.22, 0.8, -2.64]]}, {"site": "O8", "mean": -1.72, "tensor": [[-2.02, 0.42, 0.57], [0.05, -1.4, 0.04], [0.6, -0.32, -1.74]]}], "infrared_active_frequencies_cm-1": [-10, 38, 68, 80, 86, 93, 104, 110, 113, 127, 130, 139, 149, 156, 166, 174, 198, 199, 234, 287, 320, 349, 359, 363, 390, 425, 438, 455, 529, 681, 737, 788, 808, 815, 843, 865], "permittivity_that_each_adds": null, "other_optical_frequencies_cm-1": [51, 60, 69, 70, 76, 80, 88, 91, 101, 104, 108, 116, 133, 137, 144, 152, 154, 165, 171, 192, 207, 238, 302, 322, 354, 363, 383, 390, 416, 433, 463, 551, 697, 750, 798, 802, 820, 843, 866], "highest_polar_longitudinal_frequency_cm-1": 876}, "ground_state": {"method": "r²SCAN", "program": "dft", "energy_above_hull_meV_per_atom": 31, "magnetic_order": "none"}, "notes_on_the_results": {"notes": ["The static permittivity is too unsure to count as a result. A polar vibration, at 10i cm⁻¹, is too near zero to tell whether the crystal would distort, since for such a vibration a real frequency under 26 cm⁻¹ can't be told from an imaginary one. From the electrons and the real vibrations alone, the static permittivity would be principal values of 5.50, 6.93 and 10.2, with a mean of 7.55. That leaves out a polar vibration that came out imaginary or at zero, so a real crystal's value may be far higher for a field along that vibration's dipole.", "The lowest optical vibration's kinetic energy is 55% O and 40% Se, and the highest one's 87% O and 13% Se.", "By site, the lowest vibration's kinetic energy is 45% O5 and 34% Se2.", "The structure's symmetry forbids piezoelectricity.", "The remaining notes are on the crystal's structure and ground state.", "The crystal's relaxation moved far from the starting structure."]}, "run_times": {"this_property": ["r²SCAN DFPT Γ-point phonons, permittivity and Born charges with their ground state (26 atoms, 24 k-points, further k-points of its own for the field's response): 1.7 min on 16 vCPUs (Intel Xeon)."]}}